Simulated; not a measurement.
{"what": "One Ar atom of 50 eV hits a rearranged form of amorphous Al₂O₃ with F, along the normal, as an ion from a plasma would", "aimed_at": "point 2 of an evenly scattered sequence", "series": "Other records change one of the energy, the projectile, the angle, the aim and the surface.", "method": "Born–Oppenheimer dynamics on r²SCAN forces from plane-wave PAW DFT in VASP, at a cutoff of 400 eV, with the PAW files Al_GW, O_GW_new, H_GW, F_GW_new and Ar_GW, the Γ point, Gaussian smearing of 0.08 eV and no dipole correction. Our script moved the atoms by velocity Verlet, with a varying time step. The slab was relaxed in r²SCAN, to forces of 0.04 eV/Å, and starts at rest, with no thermal or zero-point motion. The Ar arrives as a neutral atom with 50 eV far from the surface, and stands for an ion that has been neutralised on its way in. The atoms at the slab's back are on weak springs, with friction and a mass of at least 16 daltons, so that they take up the shock as a deep solid would. Atoms over 6.0 Å to the side of the first contact have a weaker friction, which takes up what would have spread sideways, unless the projectile has touched them or they're off their sites. Spin-polarised states are tried as atoms come loose. They're also tried every 70 steps while a bond is broken. From 177 fs on, up to 32 more trials come every four steps while a recoil of B, C, N, O, S, Se, Mo or W that has been torn from its bonds has no moment, or has come back with a high spin (when a lower one is tried), and up to 20 of them every ten steps while a bond is broken and there's no spin. A torn recoil counts as loose. If a trial's state is lower, and the atom or group that gains the moment is loose, that gets the difference back as motion, having been pulled back by too high a state. Otherwise the difference is lost. Whatever comes clear of the slab is taken out of the cell, and its energy is corrected for the rest of its way by calculating it and the slab apart. The run ends 60 fs after the last atom had 1 eV or was on its way out, or at a limit of time or steps. It goes on for up to 510 fs after the hardest collision while a halogen, or a projectile heavier than He, is driven in and most of the energy is potential, since it may then rebound. This one first stopped at 384 fs, and was continued in case a displaced atom had been slow only at its turning point. If a bond has changed, an atom other than H is over 2 Å from its place, or the slab has gained or lost an atom, it's then relaxed with its back held, which is a sudden quench.", "surface": "The slab was cut from a glass that the learned potential PET-MAD-S 1.6 quenched from the melt, and that r²SCAN+rVV10 relaxed to zero stress. Its lower part is held, and carries three split water molecules. That potential placed the water, and annealed the slab, and r²SCAN+rVV10 then chose among several forms. The top's F atoms took the places of the hydroxyls from four split water molecules. This is one patch of 1.1 nm² of one glass, whose sites differ from each other and from other patches'. All that, and any count in its name, describes the surface as it was first made. A further search with nothing added, on learned potentials and then in DFT, found a rearranged form, which is the start here. Its energy against the first, in eV a cell, is -1.16 in r²SCAN+rVV10, -1.45 in RPBE and -1.20 in rev-vdW-DF2. Back bonds broken: 5 Al–O and 3 Al–F. New ones: 3 Al–F and 3 Al–O. Some F has gone into the slab, down to 3.6 Å under its top cation. A real surface needn't have this form. For this impact it was repeated sideways, to 2 times the area. The cell is Al₇₂O₁₀₆F₁₆H₁₂, over 222 Å², and 11.4 Å thick. Here only 60 atoms count as its back, and the rest are free.", "known_errors": "This is one trajectory, and no yield or mean. The first collision changes smoothly with the aim and the energy, but what leaves and what damage stays can change wholly with a shift of a few tenths of an Å, as a real surface's vibrations would bring. The surface is undamaged, where one under a plasma is soon disordered. The electrons stay in their ground state, so an ion's neutralisation energy and any heating of the electrons are left out. Along the part of its path that lies no more than 1 Å outside the slab, Lindhard and Scharff's formula puts the projectile's loss to them at 2.7 eV (5% of its energy), which is only a rough guide for so slow an atom, and ignores the slab's gap, which should lessen it. The usual cells' sizes and frictions were tested with the learned potential NEP89 and a ZBL repulsion, on 780 impacts of Ar at 25 to 75 eV on 13 surfaces, against cells of about 800 to 1,500 atoms, which for the amorphous ones were wider but no deeper. The projectile's fate was the same in 97%, and the energy that it kept differed by a mean 0.4% of the impact's. Where either cell lost an atom off its top, both lost as many in about 70%. The counts of broken bonds differed by 28% of their mean. This sort of impact hasn't been checked against measurements.", "depths": "Depths count down from the host's top, which is the highest atom of its own elements in the slab at rest, outside any loose molecule, and are negative above that. Bonds are judged by distance.", "first_atoms_near_the_line_of_flight_in_r²SCAN": [{"atom": "Al", "depth_Å": 1.6, "off_the_line_by_Å": 0.41, "bonded_to": "4 O", "its_shortest_bond_Å": 1.75, "Bader_charge_e": 2.49}, {"atom": "O", "depth_Å": 0.84, "off_the_line_by_Å": 1.94, "bonded_to": "3 Al", "its_shortest_bond_Å": 1.82, "Bader_charge_e": -1.66}, {"atom": "O", "depth_Å": 1.28, "off_the_line_by_Å": 1.5, "bonded_to": "3 Al", "its_shortest_bond_Å": 1.77, "Bader_charge_e": -1.65}, {"atom": "O", "depth_Å": 1.13, "off_the_line_by_Å": 1.73, "bonded_to": "3 Al", "its_shortest_bond_Å": 1.78, "Bader_charge_e": -1.67}], "outcome_in_r²SCAN": "The Ar is reflected, and keeps 2.79 eV (5.6% of its energy). Nothing else leaves within 530 fs. No bond is left broken or new.", "the_trajectory_in_r²SCAN": {"fs": 530, "steps": 220, "the_projectile's_greatest_depth_Å": 1.19, "its_closest_approaches_Å": {"Al": 1.37, "F": 2.9, "O": 1.82}, "what_came_clear": [{"what": "Ar", "through": "the top", "clear_after_fs": 326, "kinetic_energy_far_away_eV": 2.79, "degrees_from_the_normal": 34, "turned_by_degrees": 146, "cost_of_the_rest_of_its_way_when_taken_out_eV": 0.01}], "greatest_kinetic_energy_of_one_of_the_slab's_atoms_eV": {"Al": {"in_the_trajectory": 19.85, "from_a_head-on_collision_of_two_free_atoms": 48.12}, "O": {"in_the_trajectory": 12.47, "from_a_head-on_collision_of_two_free_atoms": 40.84}, "F": {"in_the_trajectory": 4.28, "from_a_head-on_collision_of_two_free_atoms": 43.68}}, "where_the_energy_is_at_the_end_eV": {"the_motion_of_all_that_left": 2.79, "the_motion_of_all_that_stayed": 7.19, "potential_energy": 7.12, "taken_up_by_friction": 33.48, "lost_by_the_total's_error": -0.59}, "some_steps": {"columns": ["fs", "the projectile's depth, Å", "its kinetic energy, eV", "its nearest atom, Å", "the slab's kinetic energy, eV", "the potential energy, eV"], "rows": [[0.8, -2.24, 50.05, "F 3.30", 0.0, -0.05], [5.0, -1.59, 49.99, "O 3.11", 0.0, 0.01], [9.2, -0.94, 49.3, "Al 2.57", 0.01, 0.69], [13.4, -0.3, 45.55, "Al 1.95", 0.1, 4.31], [18.7, 0.39, 20.56, "Al 1.38", 5.77, 23.75], [19.6, 0.47, 14.25, "Al 1.37", 10.42, 25.43], [32.6, 0.84, 2.57, "O 2.29", 26.2, 21.21], [50.4, 1.01, 2.23, "O 2.73", 25.24, 22.26], [151.0, 0.74, 1.16, "O 2.49", 15.6, 24.02], [210.0, -0.89, 2.86, "Al 3.10", 15.7, 17.59], [261.6, -2.48, 2.83, "O 3.60", 13.8, 15.98], [314.4, -4.1, 2.81, "F 3.55", 12.06, 14.16], [355.0, null, null, null, 10.46, 13.15], [521.1, null, null, null, 6.74, 7.97]]}}, "the_hardest_collision": {"about": "The step with the greatest force on the projectile, before anything had left. Its potential energy counts from the slab at rest and the projectile far away, and is a single point in each method on r²SCAN's structures.", "fs": 19.6, "depth_Å": 0.47, "nearest_atom": "Al", "distance_Å": 1.37, "r²SCAN_force_eV_per_Å": 80.3, "the_projectile's_kinetic_energy_eV": 14.25, "potential_energy_eV": {"r²SCAN": 25.43, "r²SCAN+rVV10": 25.26, "PBEsol": 24.58, "RPBE": 26.2}, "the_methods'_spread": "1.62 eV, which is 3% of the impact's energy"}, "starting_structure": {"about": "36 atoms at and beneath the first contact, relaxed in r²SCAN. All places are in Cartesian Å, with x and y from the aim, and z from the host's top. The line of flight crosses x = y = 0 at z = 3.35.", "cell": [[10.29, 10.699, 0.0], [-10.437, 10.699, 0.0], [0.0, 0.0, 25.4]], "r²SCAN_gap_on_these_k-points_eV": 4.71, "atoms": ["F -0.11 -3.15 1.28", "Al 0.65 -3.36 -0.18", "F 3.73 0.47 -0.18", "O 3.62 -2.07 -0.72", "O 0.96 -1.69 -0.84", "O -1.53 3.51 -0.87", "F -4.03 1.76 -0.88", "Al 2.49 -0.67 -0.97", "O -1.67 0.45 -1.13", "O 1.31 0.73 -1.28", "O -0.28 -4.46 -1.27", "O 1.33 3.77 -1.28", "O -1.82 -2.15 -1.32", "Al -2.32 2.09 -1.35", "O -4.56 -0.69 -1.50", "Al -0.29 4.48 -1.58", "Al -0.10 -0.40 -1.60", "Al 4.81 0.82 -1.61", "Al -2.84 -0.84 -1.72", "O 3.63 2.36 -2.01", "Al 1.85 2.22 -2.06", "Al -1.59 -3.65 -2.14", "O 3.49 -0.32 -2.53", "F 3.11 -3.01 -2.94", "O -2.42 2.33 -3.12", "O 0.01 -0.46 -3.35", "O -0.72 4.39 -3.34", "O -2.71 -0.57 -3.49", "F -0.95 -2.99 -3.60", "O 1.14 2.23 -3.73", "Al -3.22 1.04 -3.98", "Al 3.72 -0.30 -4.34", "Al -1.19 -1.23 -4.49", "Al 0.71 0.68 -4.73", "O 2.08 -0.68 -4.90", "O -1.04 0.47 -5.32"]}, "run_times": ["r²SCAN relaxation in VASP (206 atoms): 4,001 s on 32 vCPUs (AMD EPYC).", "single points of a free atom or molecule in VASP, in several spin states (r²SCAN) (1 atoms): 32 s on 16 vCPUs (AMD EPYC).", "a leg of a r²SCAN trajectory in VASP, 10 runs (207 atoms): 1,024 to 8,149 s each on 32 vCPUs (AMD EPYC, Intel Xeon).", "r²SCAN relaxation in VASP, after an impact (206 atoms): 6,791 s on 32 vCPUs (AMD EPYC).", "single points in VASP (r²SCAN, r²SCAN+rVV10, PBEsol, RPBE), 2 runs (206 to 207 atoms): 693 to 1,029 s each on 32 vCPUs (AMD EPYC, Intel Xeon).", "single points of a free atom or molecule in VASP, in several spin states (r²SCAN, r²SCAN+rVV10, PBEsol, RPBE) (1 atoms): 54 s on 16 vCPUs (AMD EPYC).", "r²SCAN single point in VASP, with Bader's charges by critic2 (206 atoms): 301 s on 32 vCPUs (AMD EPYC)."]}